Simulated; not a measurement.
{"property": "how strain changes a point defect's energies", "host": "zinc-blende ZnSe", "formula": "ZnSe", "defect": "a vacancy of Zn", "symbol": "v_Zn", "method": "Plane-wave PAW DFT, in a supercell of 256 sites with one k-point away from Γ, Gaussian smearing of 0.01 eV and no symmetry, at 0 K and without vibrations, dispersion or spin–orbit coupling. Each charge starts from its own lowest site, structure and spin, which a search of many sites, rebonded shapes and random moves had found in r²SCAN and HSE06, without strain and with an older build. Other low shapes or spins were tried again here, and any that came lower was taken. HSE06 relaxed the atoms to 0.005 eV/Å without strain, and to 0.01 at each strain of the series. DD-r²SCAN, r²SCAN and HSEsol each moved the atoms again, without strain. Each method has its own lattice and elastic constants, and its cutoff's middle is 390 eV in HSE06, 450 eV in DD-r²SCAN, 450 eV in r²SCAN and 570 eV in HSEsol. DD-r²SCAN is a dielectric-dependent global hybrid on r²SCAN, whose 15.6% of exact exchange is the inverse of r²SCAN's optical permittivity. G₀W₀ gives only the slope of the host's gap, on r²SCAN's orbitals and lattice and among 6×6×6 k-points. Each relaxed cell was searched for lower electronic states, with an open shell's net spin held. A strained one starts from the unstrained structure and magnetic order, so another form may come lower under strain. Dipoles come from the stress less the perfect supercell's, averaged over the defect's own symmetry. Charged formation energies have Kumagai and Oba's correction, with r²SCAN's static permittivity and its slope in the strain. Their dipoles take the band edge's own slope, in place of the program's estimated offset.", "known_error": "Against measurements, and as a share of their mean size, HSE06 missed the volumes of 12 dopants in Si, Ge, GaAs and diamond by 20% on average, the pressure shifts of 16 levels in Si, Ge, GaAs and InP by 19%, and the traceless dipoles of 6 defects in Si and diamond by 26%, with every clear sign right. Most of those levels' shifts are largely the band's own. No other host was checked, and so no oxide or nitride.", "definitions": "Strain and stress are positive in tension. The conventional cell's a lies along x and its b in the plane of x and y, and tensors are listed as xx, yy, zz, yz, xz and xy. The elastic dipole is minus the formation energy's slope in the strain, with the atoms' chemical potentials fixed. The relaxation volume is that energy's slope in the pressure, where 1 Å³ is 6.24 meV/GPa. It's the crystal's change of volume at a fixed number of sites. An atom's listed neighbours are only its nearest, and may leave out bonds that are over about a tenth longer. So these volumes and the series leave out the new site that a vacancy's atom may take elsewhere, which its formation volume and enthalpy would include. A charged defect's values depend on where its electrons go, and have the Fermi level tied to the valence band's top unless they name the conduction band. Where a strain splits either edge, dipoles and slopes take its mean, while the series takes the highest valence state and the lowest conduction one. Under biaxial strain the crystal is a film on the named plane with a free face, and under uniaxial stress a bar along the named direction with free sides, both by linear elasticity. Slopes are for the printed orientation under each equivalent plane or direction. The series takes at each sign the one that lowers the energy most, as if the defect could turn. Each charge is oriented and turned by itself, so the difference of two charges' printed slopes needn't be a level's.", "notes": ["By the search it can also take the charge +1, at which it wasn't strained.", "r²SCAN has no value for the charge -1, since its spin was shared out differently.", "At a biaxial strain of -2% in HSE06, the charge -1 may have changed its form, as an atom moved 0.31 Å and its spin moved."], "host_crystal": {"space_group": "F-43m", "a_b_c_Å": {"HSE06": [5.701, 5.701, 5.701], "DD-r²SCAN": [5.664, 5.664, 5.664], "r²SCAN": [5.667, 5.667, 5.667], "HSEsol": [5.633, 5.633, 5.633]}, "volume_per_atom_Å3": {"HSE06": 23.16, "DD-r²SCAN": 22.71, "r²SCAN": 22.74, "HSEsol": 22.35}, "bulk_modulus_GPa": {"HSE06": 62, "DD-r²SCAN": 67, "r²SCAN": 65, "HSEsol": 68}, "elastic_constants_in_HSE06_GPa": {"C11": 87, "C12": 50, "C44": 40}, "band_gap_eV": {"HSE06": 2.34, "DD-r²SCAN": 2.82, "r²SCAN": 1.88, "HSEsol": 2.36}, "gap_under_pressure_meV_per_GPa": {"HSE06": 72.1, "DD-r²SCAN": 69.9, "r²SCAN": 65.6, "HSEsol": 66.7, "G₀W₀": 77.5}, "dipole_to_add_per_unit_charge_for_the_conduction_band_in_HSE06_eV": [4.5, 4.5, 4.5, 0.0, 0.0, 0.0]}, "states": [{"charge": 0, "net_spin_μB": 0, "structure_in_HSE06": {"point_group_within_0.04_Å": "mm2", "in_words": "A site of Zn, which in the perfect crystal has 4 neighbours at a mean 2.47 Å, is empty, with 2 Se at 1.96 to 1.97 Å and 2 Se at 2.36 Å from its middle. The host's other largest moves are Se by 0.82 Å, Se by 0.82 Å, Zn by 0.54 Å and Zn by 0.54 Å.", "nearest_atoms_Å": ["Se 1.55 0.85 0.85", "Se 1.55 -0.85 -0.85", "Se -1.38 1.35 -1.35", "Se -1.38 -1.35 1.35", "Zn -0.37 -3.13 -3.13", "Zn -0.37 3.13 3.13"]}, "elastic_dipole_eV": {"HSE06": [3.7, -1.0, -1.0, -2.4, 0.0, 0.0], "DD-r²SCAN": [3.4, -1.5, -1.5, -2.8, 0.0, 0.0], "r²SCAN": [3.0, -1.8, -1.8, -2.8, 0.0, 0.0], "HSEsol": [2.6, -2.0, -2.0, -2.6, 0.0, 0.0]}, "relaxation_volume_Å3": {"HSE06": 1.4, "DD-r²SCAN": 0.3, "r²SCAN": -0.4, "HSEsol": -1.2}, "slopes_of_the_formation_energy": {"meV_per_%_of_biaxial_strain": {"(0 0 1), (0 1 0)": {"HSE06": -38, "DD-r²SCAN": -36, "r²SCAN": -33, "HSEsol": -29}, "(1 0 0)": {"HSE06": 62, "DD-r²SCAN": 70, "r²SCAN": 71, "HSEsol": 71}}, "meV_per_%_of_strain_under_uniaxial_stress": {"[1 1 0], [1 -1 0], [1 0 -1], [1 0 1]": {"HSE06": -19, "DD-r²SCAN": -18, "r²SCAN": -17, "HSEsol": -15}, "[0 1 1]": {"HSE06": 55, "DD-r²SCAN": 64, "r²SCAN": 64, "HSEsol": 62}, "[0 1 -1]": {"HSE06": 7, "DD-r²SCAN": 7, "r²SCAN": 8, "HSEsol": 10}}}}, {"charge": -1, "net_spin_μB": 1, "structure_in_HSE06": {"point_group_within_0.04_Å": "3m", "in_words": "A site of Zn, which in the perfect crystal has 4 neighbours at a mean 2.47 Å, is empty, with 3 Se at 2.31 Å and 1 Se at 2.60 Å from its middle. The largest moments, in μB, are 0.62 on Se.", "nearest_atoms_Å": ["Se 1.37 -1.32 -1.32", "Se -1.32 1.37 -1.32", "Se -1.32 -1.32 1.37", "Se 1.50 1.50 1.50"]}, "elastic_dipole_eV": {"HSE06": [-3.7, -3.7, -3.7, -1.3, -1.3, -1.3], "DD-r²SCAN": [-4.3, -4.3, -4.3, -1.4, -1.4, -1.4], "HSEsol": [-5.6, -5.6, -5.6, -1.6, -1.6, -1.6]}, "relaxation_volume_Å3": {"HSE06": -9.6, "DD-r²SCAN": -10.3, "HSEsol": -13.1}, "relaxation_volume_with_the_Fermi_level_at_the_conduction_band_Å3": {"HSE06": -21.2, "DD-r²SCAN": -21.5, "HSEsol": -23.8}, "slopes_of_the_formation_energy": {"meV_per_%_of_biaxial_strain": {"(0 0 1), (0 1 0), (1 0 0)": {"HSE06": 32, "DD-r²SCAN": 36, "HSEsol": 45}}, "meV_per_%_of_strain_under_uniaxial_stress": {"[1 1 0], [0 1 1], [1 0 1]": {"HSE06": 29, "DD-r²SCAN": 32, "HSEsol": 39}, "[1 -1 0], [1 0 -1], [0 1 -1]": {"HSE06": 3, "DD-r²SCAN": 4, "HSEsol": 7}}}}, {"charge": -2, "net_spin_μB": 0, "structure_in_HSE06": {"point_group_within_0.04_Å": "-43m", "in_words": "A site of Zn, which in the perfect crystal has 4 neighbours at a mean 2.47 Å, is empty, with 4 Se at 2.33 to 2.34 Å from its middle.", "nearest_atoms_Å": ["Se 1.35 -1.35 -1.35", "Se -1.35 1.35 -1.35", "Se -1.35 -1.35 1.35", "Se 1.35 1.35 1.35"]}, "elastic_dipole_eV": {"HSE06": [-4.4, -4.4, -4.4, 0.0, 0.0, 0.0], "DD-r²SCAN": [-5.0, -5.0, -5.0, 0.0, 0.0, 0.0], "r²SCAN": [-5.2, -5.2, -5.2, 0.0, 0.0, 0.0], "HSEsol": [-5.8, -5.8, -5.8, 0.0, 0.0, 0.0]}, "relaxation_volume_Å3": {"HSE06": -11.4, "DD-r²SCAN": -11.9, "r²SCAN": -12.8, "HSEsol": -13.7}, "relaxation_volume_with_the_Fermi_level_at_the_conduction_band_Å3": {"HSE06": -34.5, "DD-r²SCAN": -34.3, "r²SCAN": -33.8, "HSEsol": -35.1}, "slopes_of_the_formation_energy": {"meV_per_%_of_biaxial_strain": {"(0 0 1), (0 1 0), (1 0 0)": {"HSE06": 38, "DD-r²SCAN": 41, "r²SCAN": 43, "HSEsol": 47}}, "meV_per_%_of_strain_under_uniaxial_stress": {"[1 1 0], [1 -1 0], [1 0 -1], [0 1 1], [0 1 -1], [1 0 1]": {"HSE06": 19, "DD-r²SCAN": 21, "r²SCAN": 22, "HSEsol": 24}}}}], "levels": [{"transition": "(0/-1)", "above_the_valence_band_eV": {"HSE06": 0.69, "DD-r²SCAN": 0.6, "HSEsol": 0.57}, "growth_of_its_distance_from_the_valence_band_meV_per_GPa": {"HSE06": -69, "DD-r²SCAN": -66, "HSEsol": -74}, "growth_of_its_distance_from_the_conduction_band_meV_per_GPa": {"HSE06": 141, "DD-r²SCAN": 136, "HSEsol": 141}}, {"transition": "(-1/-2)", "above_the_valence_band_eV": {"HSE06": 0.68, "DD-r²SCAN": 0.81, "HSEsol": 0.63}, "growth_of_its_distance_from_the_valence_band_meV_per_GPa": {"HSE06": -11, "DD-r²SCAN": -10, "HSEsol": -4}, "growth_of_its_distance_from_the_conduction_band_meV_per_GPa": {"HSE06": 83, "DD-r²SCAN": 80, "HSEsol": 71}}], "agreement_of_the_methods": "Each of the defect's volumes and slopes has 3 to 4 methods. Of the 18 that aren't close to zero, they differ on the sign of 1 (the volume of the charge 0), and their range is a median 21% of the largest size. They agree on the order of the charges' volumes.", "series_in_HSE06": {"hydrostatic_pressure": {"volume_change_%": [-1.5, 0.0, 1.5], "pressure_GPa": [0.97, 0.0, -0.9], "band_gap_eV": [2.405, 2.338, 2.271], "charge_0": {"change_in_formation_energy_meV": [0.0, 0, -16], "mean_distance_from_an_empty_site_of_Zn_to_its_neighbours_Å": [2.129, 2.162, 2.195]}, "charge_-1": {"change_in_formation_energy_meV": [-67, 0, 47], "mean_distance_from_an_empty_site_of_Zn_to_its_neighbours_Å": [2.335, 2.385, 2.441]}, "charge_-2": {"change_in_formation_energy_meV": [-77, 0, 59], "mean_distance_from_an_empty_site_of_Zn_to_its_neighbours_Å": [2.296, 2.335, 2.376]}, "(0/-1)_above_the_valence_band_eV": [0.627, 0.694, 0.757], "(-1/-2)_above_the_valence_band_eV": [0.671, 0.681, 0.693], "notes": ["At 0 and +1.5%, the two levels of the charge -1 are in reverse order, so it isn't stable at any Fermi level there."]}, "biaxial_strain_on_(0 0 1)_unless_another_is_named": {"strain_%": [-2.0, -1.0, 0.0, 1.0, 2.0], "stress_GPa": [-1.68, -0.82, 0.0, 0.77, 1.49], "volume_change_per_unit_strain": 0.85, "band_gap_eV": [2.349, 2.346, 2.338, 2.247, 2.16], "rise_of_the_valence_top_beyond_its_mean_slope_meV": [60, 28, 0, 51, 98], "what_spin–orbit_coupling_would_add_to_that_rise_meV": [1, 0, 0, -23, -39], "charge_0": {"plane": ["(1 0 0)", "(1 0 0)", null, "(0 0 1)", "(0 0 1)"], "change_in_formation_energy_meV": [-156, -70, 0, -44, -99], "mean_distance_from_an_empty_site_of_Zn_to_its_neighbours_Å": [2.148, 2.155, 2.162, 2.186, 2.212]}, "charge_-1": {"change_in_formation_energy_meV": [-180, -71, 0, -28, -67], "mean_distance_from_an_empty_site_of_Zn_to_its_neighbours_Å": [2.296, 2.354, 2.385, 2.414, 2.442]}, "charge_-2": {"change_in_formation_energy_meV": [-218, -102, 0, -69, -141], "mean_distance_from_an_empty_site_of_Zn_to_its_neighbours_Å": [2.293, 2.311, 2.335, 2.361, 2.384]}, "(0/-1)_above_the_valence_band_eV": [0.669, 0.692, 0.694, 0.709, 0.725], "(-1/-2)_above_the_valence_band_eV": [0.643, 0.65, 0.681, 0.64, 0.608], "notes": ["At -2%, -1%, 0, +1% and +2%, the two levels of the charge -1 are in reverse order, so it isn't stable at any Fermi level there."]}, "uniaxial_stress_along_[1 1 0]_unless_another_is_named": {"strain_%": [-1.0, 0.0, 1.0], "stress_GPa": [-0.81, 0.0, 0.78], "volume_change_per_unit_strain": 0.43, "band_gap_eV": [2.31, 2.338, 2.292], "rise_of_the_valence_top_beyond_its_mean_slope_meV": [45, 0, 26], "what_spin–orbit_coupling_would_add_to_that_rise_meV": [-20, 0, -5], "charge_0": {"direction": ["[0 1 1]", null, "[1 1 0]"], "change_in_formation_energy_meV": [-60, 0, -23], "mean_distance_from_an_empty_site_of_Zn_to_its_neighbours_Å": [2.166, 2.162, 2.174]}, "charge_-1": {"direction": ["[1 1 0]", null, "[1 -1 0]"], "change_in_formation_energy_meV": [-81, 0, -24], "mean_distance_from_an_empty_site_of_Zn_to_its_neighbours_Å": [2.365, 2.385, 2.397]}, "charge_-2": {"change_in_formation_energy_meV": [-112, 0, -34], "mean_distance_from_an_empty_site_of_Zn_to_its_neighbours_Å": [2.323, 2.335, 2.348]}, "(0/-1)_above_the_valence_band_eV": [0.673, 0.694, 0.692], "(-1/-2)_above_the_valence_band_eV": [0.651, 0.681, 0.671], "notes": ["At -1%, 0 and +1%, the two levels of the charge -1 are in reverse order, so it isn't stable at any Fermi level there."]}}, "run_times": ["r²SCAN relaxation and search for lower states of the perfect supercell, in the DFT code (256 atoms): 343 s on 32 vCPUs (Intel Xeon).", "r²SCAN relaxation, in the DFT code, 2 runs (255 atoms): 530 to 542 s each on 16 vCPUs (AMD EPYC 9755, Intel Xeon Platinum 8488C).", "HSE06 relaxation and search for lower states of the perfect supercell, in the DFT code (256 atoms): 89 s on one H100.", "HSE06 relaxation, in the DFT code, 2 runs (255 atoms): 25 to 39 s each on one H100.", "HSE06 relaxation and search for lower states, in the DFT code, 3 runs (255 atoms): 98 to 105 s each on one H100.", "HSE06 relaxations and searches for lower states under strain of the perfect supercell, in the DFT code, 6 runs (256 atoms): 170 to 339 s each on one H100.", "HSE06 relaxations and searches for lower states under strain, in the DFT code, 3 runs (255 atoms): 714 to 810 s each on one H100.", "r²SCAN relaxation, in the DFT code, 2 runs (255 atoms): 537 to 875 s each on 32 vCPUs (AMD EPYC 9755).", "DD-r²SCAN relaxation and search for lower states of the perfect supercell, in the DFT code (256 atoms): 132 s on one H100.", "DD-r²SCAN relaxation and search for lower states, in the DFT code, 3 runs (255 atoms): 137 to 150 s each on one H100.", "r²SCAN relaxation and search for lower states, in the DFT code, 3 runs (255 atoms): 316 to 3,925 s each on 32 vCPUs (AMD EPYC, Intel Xeon).", "HSEsol relaxation and search for lower states of the perfect supercell, in the DFT code (256 atoms): 158 s on one H100.", "HSEsol relaxation and search for lower states, in the DFT code, 3 runs (255 atoms): 175 to 206 s each on one H100."]}